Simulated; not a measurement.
{"series": "Light impurities in ZrC, at C vacancies", "what_changes": "the guest", "about": "These values are gathered from the members' own records, and the series may have further members that aren't given here. A pair of members is compared in the methods that have both. The methods disagree on it if two put it in opposite orders, each by more than any stated margin, and it's otherwise too close to tell if one is within that margin. Signs are counted likewise. A percentage is null where the mean size is within the margin. Agreement between methods doesn't show that they're right.", "quantities": [{"quantity": "the static solution energy from the guest's element, with the removed atom going to its own pure element, in eV", "methods_and_checks": ["Calculated in VASP, in an ideal crystal, at r²SCAN's structures, which began from learned potentials' searches. The other methods are single points. We found no sound measurement for this sort of guest and host, so these values are unchecked."], "members": [{"member": "H", "note": "The guest's element is taken as H₂ gas.", "r²SCAN": 0.03, "r²SCAN+rVV10": 0.05, "PBEsol": -0.16, "RPBE": 0.06}, {"member": "B", "note": "The guest's element is taken as α-rhombohedral B.", "r²SCAN": 1.29, "r²SCAN+rVV10": 1.29, "PBEsol": 1.05, "RPBE": 1.07}, {"member": "N", "note": "The guest's element is taken as N₂ gas. In the lowest interstitial at least one of the host's atoms has left its own site, which may take a high barrier. The values assume that such an atom stays near, though it may go off altogether and leave the guest with a vacancy. By the quicker settings, the guest in the undisturbed crystal lies about 1.6 eV higher, and would have a higher solution energy, a stronger binding to vacancies and perhaps a lower barrier, by up to that much. Its own record lists a doubt.", "r²SCAN": -2.3, "r²SCAN+rVV10": -2.44, "PBEsol": -2.39, "RPBE": -1.7}, {"member": "O", "note": "The guest's element is taken as O₂ gas.", "r²SCAN": -4.71, "r²SCAN+rVV10": -4.82, "PBEsol": -4.56, "RPBE": -3.98}, {"member": "F", "note": "The guest's element is taken as F₂ gas.", "r²SCAN": -4.02, "r²SCAN+rVV10": -4.06, "PBEsol": -3.58, "RPBE": -3.31}, {"member": "Cl", "note": "The guest's element is taken as Cl₂ gas.", "r²SCAN": -0.51, "r²SCAN+rVV10": -0.67, "PBEsol": -0.41, "RPBE": 0.21}], "agreement": {"margin": 0.03, "all methods": {"on_each_member's_sign": {"agree": 4, "disagree": 2}, "on_each_pair's_order": {"agree": 14, "disagree": 1}}, "r²SCAN+rVV10 against r²SCAN": {"on_each_member's_sign": {"agree": 5, "disagree": 0, "too_close_to_tell": 1}, "on_each_pair's_order": {"agree": 15, "disagree": 0}, "mean_difference": -0.0717, "mean_absolute_difference_as_percent_of_the_mean_size": 3.7, "mean_absolute_difference_in_changes_between_members_as_percent_of_their_mean_size": 3.2}, "PBEsol against r²SCAN": {"on_each_member's_sign": {"agree": 5, "disagree": 0, "too_close_to_tell": 1}, "on_each_pair's_order": {"agree": 15, "disagree": 0}, "mean_difference": 0.0283, "mean_absolute_difference_as_percent_of_the_mean_size": 9.4, "mean_absolute_difference_in_changes_between_members_as_percent_of_their_mean_size": 10.5}, "RPBE against r²SCAN": {"on_each_member's_sign": {"agree": 4, "disagree": 1, "too_close_to_tell": 1}, "on_each_pair's_order": {"agree": 14, "disagree": 1}, "mean_difference": 0.428, "mean_absolute_difference_as_percent_of_the_mean_size": 23.4, "mean_absolute_difference_in_changes_between_members_as_percent_of_their_mean_size": 15.8}}}, {"quantity": "the static binding energy of an interstitial guest to the vacancy, positive where they attract, in eV", "methods_and_checks": ["Calculated in VASP, in an ideal crystal, at r²SCAN's structures, which began from learned potentials' searches. The other methods are single points. We found no sound measurement for this sort of guest and host, so these values are unchecked."], "members": [{"member": "H", "r²SCAN": 1.69, "r²SCAN+rVV10": 1.71, "PBEsol": 1.63, "RPBE": 1.58}, {"member": "B", "r²SCAN": 2.4, "r²SCAN+rVV10": 2.49, "PBEsol": 2.29, "RPBE": 2.19}, {"member": "N", "note": "In the lowest interstitial at least one of the host's atoms has left its own site, which may take a high barrier. The values assume that such an atom stays near, though it may go off altogether and leave the guest with a vacancy. By the quicker settings, the guest in the undisturbed crystal lies about 1.6 eV higher, and would have a higher solution energy, a stronger binding to vacancies and perhaps a lower barrier, by up to that much. Its own record lists a doubt.", "r²SCAN": 4.59, "r²SCAN+rVV10": 4.72, "PBEsol": 4.48, "RPBE": 4.21}, {"member": "O", "r²SCAN": 4.51, "r²SCAN+rVV10": 4.66, "PBEsol": 4.47, "RPBE": 4.12}, {"member": "F", "r²SCAN": 4.25, "r²SCAN+rVV10": 4.34, "PBEsol": 3.9, "RPBE": 3.8}, {"member": "Cl", "r²SCAN": 4.3, "r²SCAN+rVV10": 4.45, "PBEsol": 4.21, "RPBE": 3.88}], "agreement": {"margin": 0.03, "all methods": {"on_each_member's_sign": {"agree": 6, "disagree": 0}, "on_each_pair's_order": {"agree": 14, "disagree": 0, "too_close_to_tell": 1}}, "r²SCAN+rVV10 against r²SCAN": {"on_each_member's_sign": {"agree": 6, "disagree": 0}, "on_each_pair's_order": {"agree": 15, "disagree": 0}, "mean_difference": 0.105, "mean_absolute_difference_as_percent_of_the_mean_size": 2.9, "mean_absolute_difference_in_changes_between_members_as_percent_of_their_mean_size": 4.2}, "PBEsol against r²SCAN": {"on_each_member's_sign": {"agree": 6, "disagree": 0}, "on_each_pair's_order": {"agree": 14, "disagree": 0, "too_close_to_tell": 1}, "mean_difference": -0.127, "mean_absolute_difference_as_percent_of_the_mean_size": 3.5, "mean_absolute_difference_in_changes_between_members_as_percent_of_their_mean_size": 8.2}, "RPBE against r²SCAN": {"on_each_member's_sign": {"agree": 6, "disagree": 0}, "on_each_pair's_order": {"agree": 15, "disagree": 0}, "mean_difference": -0.327, "mean_absolute_difference_as_percent_of_the_mean_size": 9.0, "mean_absolute_difference_in_changes_between_members_as_percent_of_their_mean_size": 11.2}}}]}